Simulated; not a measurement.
{"formula": "CsCmS4", "space_group": "P4/nbm", "property": "orbital make-up of the electronic states", "method": {"name": "r²SCAN+rVV10, with Löwdin's projections of the states", "program": "our DFT code", "known_error": "In our tests on 61 crystals, our DFT code and VASP agreed within 0.05 eV on a centre and 1 point on a share nine times in ten, but another choice of orbitals often changes a share by 10 to 60% of itself, and typically moves a centre by 0.1 eV, or by 0.3 for an early metal's d and 0.7 for a metal's p."}, "notes": ["Our DFT code projects the states on free atoms' orbitals, made orthogonal by Löwdin's method, and our own script averages over energy, so counts and shares are approximate.", "A shell's centre is the mean energy of the middle 80% of its filled states, over all its element's atoms, and its marks are the means around their 10% and 90% points. Its count includes its share of the bonds, so a formally empty shell has one too.", "Energies are from the valence-band top, and states are counted down to −12 eV, or −17 for Cs 5p, Cm 6d and S 3p. A shell may have gaps between its marks, so its centre is a mean and needn't be a level. Weight in a distant band can pull a mark far out, and the centre too.", "In reality the 5f states of Cm are much changed by spin–orbit coupling and by correlation, which are left out, so their figures are only a rough guide.", "The shares of the highest filled and the lowest empty state are means over any states that are degenerate with them. Those within 0.3 eV can differ, since a flatter band nearby can outweigh that state.", "The rest of the states lies in shells that aren't named, such as most elements' outer s, or in no orbital, as between the atoms. Most metals' empty p shells aren't projected on, so their neighbours' counts and shares take in part of that weight.", "The empty d shell of Cs isn't projected on, so the other atoms' shares take in part of that weight.", "The d shell of Cm is wide enough to take in part of the neighbours' states, so its weight in the filled states can be too high.", "These states are calculated without spin–orbit coupling, which would split Cs 5p.", "The remaining notes are on the crystal's structure and ground state.", "Nearly all the compounds of Cm from which the hull is built are copies of like elements' compounds, so a missing competing phase is likelier than usual.", "The gap in r²SCAN+rVV10 is typically 20 to 30% too narrow, by our tests.", "r²SCAN+rVV10 can choose the wrong magnetic order, or give one to a crystal that really has none."], "structure": {"origin_choice": 2, "cell": {"a": 6.015, "c": 8.611}, "sites": [["Cs", "2a", 0.25, 0.25, 0], ["Cm", "2b", 0.25, 0.25, 0.5], ["S", "8m", 0.1263, 0.8737, 0.3087]], "relaxed_in": "r²SCAN+rVV10", "starting_structure": "a guess, made by putting other elements into another crystal's structure, with its cell estimated from like compounds, by learned potentials and a fit to DFT's volumes"}, "values": {"filled_shells": {"Cs 5p": {"electrons_per_atom": 6.0, "centre_eV": -8.83, "lower_mark_eV": -9.2, "upper_mark_eV": -8.4}, "Cm 6d": {"electrons_per_atom": 2.0, "centre_eV": null, "lower_mark_eV": null, "upper_mark_eV": -1.2}, "Cm 5f": {"electrons_per_atom": 7.1, "centre_eV": -2.89, "lower_mark_eV": -3.4, "upper_mark_eV": -2.4}, "S 3p": {"electrons_per_atom": 4.5, "centre_eV": -3.28, "lower_mark_eV": -6.6, "upper_mark_eV": -1.0}}, "shares_within_0.3_eV_of_the_valence_band_top_percent": {"S 3p": 78, "Cm 5f": 14, "Cm 6d": 6, "the rest": 1}, "shares_within_0.3_eV_of_the_conduction_band_bottom_percent": {"S 3p": 40, "Cm 6d": 22, "Cm 5f": 20, "the rest": 18}, "shares_of_the_highest_filled_state_percent": {"S 3p": 79, "Cm 5f": 16, "Cm 6d": 5, "the rest": 1}, "shares_of_the_lowest_empty_state_percent": {"S 3p": 40, "Cm 6d": 27, "Cm 5f": 12, "the rest": 22}}, "ground_state": {"method": "r²SCAN+rVV10", "program": "our DFT code", "energy_above_hull_meV_per_atom": 9, "magnetic_order": "antiferromagnetic"}, "notes_on_the_results": {"notes": ["Part of Cm 6d lies far down, among the s bands, which pull its lower mark down to −13.2 eV, and can pull its centre too, which comes out at −4.48 eV, so neither is given as a value.", "The highest energy at which Cs 5p holds most of the states is −8.49 eV, and the next band begins 2.40 eV above that."]}, "run_times": {"this_property": ["Our DFT code, r²SCAN+rVV10 single point with density of states (12 atoms, 48 k-points, 567-point k-mesh for the density of states, spin-polarised): 52 s on 16 vCPUs (Intel Xeon)."]}}